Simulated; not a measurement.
{"film": "amorphous In–Ga–Zn oxide (In:Ga:Zn = 1:3:2)", "defect": "an oxygen vacancy", "series": "Oxygen vacancies in amorphous In–Ga–Zn oxide (In:Ga:Zn = 1:3:2), from site to site", "method": "Plane-wave PAW DFT in our DFT code, at the one k-point (¼, ¼, ¼) and at the film's own fixed lattice. r²SCAN found the structures, with the middle of a smooth cutoff at 330 eV in the searches and then at 540 eV. HSE06, DD-PBE0 and HISS are single points at those structures, at 510 eV. DD-PBE0 has 1/ε∞ = 0.294 of exact exchange, by the film's calculated ε∞, and HISS is a double range-separated hybrid. An even number of electrons was relaxed without spin, and then tested for a lower magnetic state in r²SCAN, but in the hybrids only at saddles with a narrow gap. \"HSE06, relaxed\" is no single point, but has each structure converged again in HSE06. At each charge DFT relaxed starting structures about the site, and for a full shell that stayed there a learned potential proposed more. The lowest form at the site was taken, which needn't be the lowest in the cell. Where hops were searched, it then settled, step by step, into any lower minimum that it reaches with its electrons kept, either over less than 0.2 eV or, if that minimum is no hop away, by a way no higher than its lowest hop. Values are for the settled form unless they say otherwise. A vacancy lies at that O site of the perfect film which is left over when all O are matched to those by the least movement, so it can move while trapped electrons stay on some of the same metals. An ionised one often settles at another site, and its main level then includes that move. Annealing, which wasn't done, would let an ionised one find lower sites and the glass close up further about it, and so raise its levels. A hop moves an O or H by over 1.5 Å to another site, or changes what an H is bonded to. It keeps any trapped electrons at every minimum and saddle on its way, and in r²SCAN has a barrier back of at least 0.15 eV. Its barrier is r²SCAN's highest saddle over the start, with no zero-point energy or correction for images. Where it has several, those within 0.1 eV of that one were tested too, and some lower ones, as where its prefactor is large. Its rate adds the waiting time over any of them that lengthens the wait by a quarter or more in some method. An untested one may still be the slowest. A rate is along that one way, and counts no time in any minimum but the start. A hop's end may fall further. A single hop may be undone, so these aren't the activation energies of diffusion. Climbing-image nudged elastic bands (NEBs) ran towards the likeliest neighbouring minima. A saddle was sought at each hump, and any that converged was relaxed down both sides, until saddles, or NEBs with no hump, joined the two ends, or a few rounds had run. The lowest hops found are given, with each sort of end in turn. Rates are from harmonic transition-state theory with quantum modes and no thermal expansion, times Skodje and Truhlar's tunnelling factor for a parabolic barrier. A prefactor is one saddle's rate divided by exp(−barrier/kT), so it includes the zero-point energy, which the barrier leaves out. Every method's rate has r²SCAN's prefactor, in which any other mode within 15 cm⁻¹ of zero counts as 15. The modes are the whole cell's, at the lower cutoff. Structures and charges are r²SCAN's. In, Ga and Zn count as bonded to O within 2.65, 2.35 and 2.5 Å, and to H within 2.45, 2.2 and 2.25. A bond to O is broken or made if it passes that by 0.15 Å on both sides. Coordinates are in Å from the O, the vacant site, the H or the middle of two H.", "film's_making": "The film is modelled by 8 cubic, periodic and stoichiometric cells of 168 atoms, with no surface and no hydrogen of their own. A learned potential cooled each from a melt, at 10 K/ps from 1,900 to 700 K, at no pressure. r²SCAN relaxed the cells to zero pressure, though a cube keeps a shear stress of about 1 GPa, and aged them: it put a vacancy (neutral, and +2) or a proton at each O, or a hydride beside each metal atom, relaxed, undid that and relaxed again, and kept any form that was over 0.04 eV lower with no O–O or metal–metal bond. A wider search can still find lower ones. A sputtered or ALD film isn't made so, and its structure may differ.", "known_errors": "At 34 sites r²SCAN's search was repeated with twice the effort and another seed. Of their 50 lowest barriers, 37 stayed within 0.05 eV. The rest moved by a median of 24%, and three several-fold, mostly as the defect began in another form. At the full cutoff and with opposite finite differences, 12 hops' r²SCAN prefactors moved by 0.08 of a decade (root mean square; 20%), but the harmonic approximation itself wasn't tested. Converged again in cells eight times as large, in r²SCAN at the lower cutoff, 61 barriers moved by 0.10 eV (root mean square; 12% of their mean), and most where the defect rearranges the film widely. Nine more had saddles whose filled level lay over r²SCAN's conduction edge or within 0.3 eV of it, and at least four of those ionised. Even with their electrons kept at the defect, the nine fell by 25% on average (17% in HSE06 at those structures), and two by over 75%. At the same structures, 31 r²SCAN barriers differed in VASP by 0.05 eV (root mean square; 6%). Against the RPA at the same structures, 36 barriers of defects with H were on average 12% lower in r²SCAN, and 7 to 8% in HSE06 and DD-PBE0, while HISS's scattered by 12%. For 24 of bare vacancies, the root mean square difference was 5% in HSE06 and DD-PBE0, 10% in r²SCAN and 14% in HISS. ", "lab_check": "We found no measured barrier or rate that is known to be this defect's, so these values are unchecked. Models of films' anneals and transistors' drift that were built on like calculations have missed their tests against measurements.", "cell": {"atoms": "In12 Ga36 Zn24 O96", "side_Å": 12.89, "film's_density_g/cm³": 5.48}, "site": "cell 5, site 165 (Ga2Zn), an O that was chosen at random, apart from its cell's others", "charges": [{"charge": "+2", "start": {"vacant_O_site_in_the_perfect_film,_which_isn't_the_chosen_one": {"its_metals_(and_how_many_O_each_has)": "Ga at 1.86 Å (4 O), Zn at 1.94 Å (4 O), In at 2.14 Å (5 O)", "Bader_charge_e": -1.3, "electron's_potential_energy_over_the_mean_at_O_eV": 0.31}}, "search": "18 relaxations at neighbouring places, 64 NEBs and 75 saddles", "hops": [{"hop": "the vacancy moves", "saddles_on_the_way": 2, "at_the_highest": "a rearrangement on the way", "film's_change": {"furthest_move": "O by 2.65 Å", "move_over_0.5_Å": "6 O, 2 In, 3 Ga and 1 Zn", "bonds_broken": "3 In–O, 3 Ga–O and 3 Zn–O", "bonds_made": "2 In–O, 1 Ga–O and 4 Zn–O"}, "saddle": {"its_unstable_mode_moves_most": "O", "moving_O's_metals": "Ga at 1.79 Å (4 O), In at 2.05 Å (5 O), Zn at 2.48 Å (4 O)", "atoms_within_3.5_Å_of_the_moving_O_xyz": "O 0.00 0.00 0.00; Ga 1.39 -0.42 -1.06; In -0.47 1.56 1.25; Zn -1.00 1.37 -1.81; O 0.47 -1.76 -2.04; O 1.54 1.04 -2.20; O 1.39 2.42 0.81; Ga -1.37 -1.85 -1.83; O -2.11 -2.07 -0.15; O -2.18 -0.21 -2.06; O -2.60 0.55 1.47; O -1.54 2.64 -0.34; Zn 1.55 2.63 -1.02; O 3.13 -0.88 -0.62; Zn 0.92 -1.47 3.03", "imaginary_wavenumber_cm⁻¹": 132}, "end": {"metals_about_the_emptied_site": "In2Ga"}, "end_over_the_start_eV": {"r²SCAN": -0.14, "HSE06": -0.28, "DD-PBE0": -0.29, "HISS": -0.39, "HSE06, relaxed": -0.29}, "barrier_eV": {"r²SCAN": 0.87, "HSE06": 0.77, "DD-PBE0": 0.75, "HISS": 0.7, "HSE06, relaxed": 0.76}, "barrier's_range_across_methods": {"eV": 0.17, "percent_of_their_mean": 22}, "zero-point_change_eV": 0.04, "other_saddles_that_slow_it": [{"over_r²SCAN's_highest_eV": {"r²SCAN": -0.09, "HSE06": 0.02, "DD-PBE0": 0.05, "HISS": 0.15}, "imaginary_wavenumber_cm⁻¹": 54, "zero-point_change_eV": 0.0, "prefactor_THz": {"100 °C": 2.7, "250 °C": 2.8, "400 °C": 2.9}}], "rates": {"100 °C": {"prefactor_THz": 10.0, "log10_of_the_rate_per_second": {"r²SCAN": 1.2, "HSE06": 1.7, "DD-PBE0": 1.6, "HISS": 0.9, "HSE06, relaxed": 1.9}, "range_in_decades": 0.9}, "250 °C": {"prefactor_THz": 13.0, "log10_of_the_rate_per_second": {"r²SCAN": 4.5, "HSE06": 4.8, "DD-PBE0": 4.7, "HISS": 4.3, "HSE06, relaxed": 4.9}, "range_in_decades": 0.7}, "400 °C": {"prefactor_THz": 15.0, "log10_of_the_rate_per_second": {"r²SCAN": 6.3, "HSE06": 6.5, "DD-PBE0": 6.4, "HISS": 6.1, "HSE06, relaxed": 6.6}, "range_in_decades": 0.5}}, "notes": ["Its rates count the other saddle given too, while the barrier and the prefactor beside them are those of r²SCAN's highest alone. A height over it is from single points at both saddles, as the search left them, with spin tested only at a narrow gap. Relaxed HSE06 takes HSE06's."]}, {"hop": "the vacancy moves", "saddles_on_the_way": 2, "film's_change": {"furthest_move": "O by 2.82 Å", "move_over_0.5_Å": "2 O, 1 Ga and 1 In", "bonds_broken": "2 In–O, 2 Ga–O and 2 Zn–O", "bonds_made": "2 In–O and 1 Zn–O"}, "saddle": {"its_unstable_mode_moves_most": "O", "moving_O's_metals": "Ga at 1.74 Å (3 O), In at 2.09 Å (5 O)", "atoms_within_3.5_Å_of_the_moving_O_xyz": "O 0.00 0.00 0.00; Ga 1.32 -0.68 -0.90; In -0.56 1.55 1.28; Zn -1.43 1.47 -1.80; O 0.46 -1.67 -2.19; O 1.33 2.39 0.86; O -2.08 -2.06 -0.24; Ga -1.41 -1.85 -1.95; O -2.63 0.57 1.47; O -1.57 2.67 -0.32; O -2.26 -0.25 -2.23; O 3.09 -0.85 -0.79; Zn 0.91 -1.52 2.83", "imaginary_wavenumber_cm⁻¹": 129}, "end": {"metals_about_the_emptied_site": "GaZn2"}, "end_over_the_start_eV": {"r²SCAN": 0.1, "HSE06": 0.01, "DD-PBE0": -0.04, "HISS": -0.18, "HSE06, relaxed": 0.0}, "barrier_eV": {"r²SCAN": 0.92, "HSE06": 0.86, "DD-PBE0": 0.83, "HISS": 0.71, "HSE06, relaxed": 0.86}, "barrier's_range_across_methods": {"eV": 0.21, "percent_of_their_mean": 25}, "zero-point_change_eV": 0.05, "rates": {"100 °C": {"prefactor_THz": 46.0, "log10_of_the_rate_per_second": {"r²SCAN": 1.3, "HSE06": 2.0, "DD-PBE0": 2.5, "HISS": 4.1, "HSE06, relaxed": 2.0}, "range_in_decades": 2.8}, "250 °C": {"prefactor_THz": 72.0, "log10_of_the_rate_per_second": {"r²SCAN": 5.0, "HSE06": 5.5, "DD-PBE0": 5.9, "HISS": 7.0, "HSE06, relaxed": 5.5}, "range_in_decades": 2.0}, "400 °C": {"prefactor_THz": 88.0, "log10_of_the_rate_per_second": {"r²SCAN": 7.1, "HSE06": 7.5, "DD-PBE0": 7.8, "HISS": 8.6, "HSE06, relaxed": 7.5}, "range_in_decades": 1.6}}}, {"hop": "the vacancy moves", "saddles_on_the_way": 2, "film's_change": {"furthest_move": "O by 3.80 Å", "move_over_0.5_Å": "4 O, 1 In, 3 Zn and 1 Ga", "bonds_broken": "4 In–O, 1 Ga–O and 3 Zn–O", "bonds_made": "1 In–O, 1 Ga–O and 4 Zn–O"}, "saddle": {"its_unstable_mode_moves_most": "O", "moving_O's_metals": "Zn at 1.81 Å (4 O), In at 1.95 Å (5 O)", "atoms_within_3.5_Å_of_the_moving_O_xyz": "O 0.00 0.00 0.00; Zn 1.34 -0.99 0.69; In -0.24 1.56 -1.15; O -0.09 -2.66 0.60; O -2.47 0.85 -0.80; O 1.96 0.07 2.36; Ga -0.99 -2.82 -0.98; O -1.51 -1.63 -2.27; Ga -3.09 0.38 0.86; O 1.28 2.94 -0.89; O -2.67 -1.25 1.64; O -2.32 1.45 2.15", "imaginary_wavenumber_cm⁻¹": 80}, "end": {"metals_about_the_emptied_site": "In2Zn"}, "end_over_the_start_eV": {"r²SCAN": -0.11, "HSE06": -0.23, "DD-PBE0": -0.21, "HISS": -0.19, "HSE06, relaxed": -0.23}, "barrier_eV": {"r²SCAN": 1.03, "HSE06": 1.03, "DD-PBE0": 1.06, "HISS": 1.11, "HSE06, relaxed": 1.03}, "barrier's_range_across_methods": {"eV": 0.08, "percent_of_their_mean": 7}, "zero-point_change_eV": -0.02, "rates": {"100 °C": {"prefactor_THz": 13.0, "log10_of_the_rate_per_second": {"r²SCAN": -0.9, "HSE06": -0.8, "DD-PBE0": -1.1, "HISS": -1.9, "HSE06, relaxed": -0.8}, "range_in_decades": 1.1}, "250 °C": {"prefactor_THz": 13.0, "log10_of_the_rate_per_second": {"r²SCAN": 3.2, "HSE06": 3.2, "DD-PBE0": 2.9, "HISS": 2.4, "HSE06, relaxed": 3.2}, "range_in_decades": 0.8}, "400 °C": {"prefactor_THz": 13.0, "log10_of_the_rate_per_second": {"r²SCAN": 5.4, "HSE06": 5.4, "DD-PBE0": 5.2, "HISS": 4.8, "HSE06, relaxed": 5.4}, "range_in_decades": 0.6}}}]}, {"charge": "0", "start": {"vacant_O_site_in_the_perfect_film": {"its_metals_(and_how_many_O_each_has)": "Ga at 1.85 Å (4 O), Ga at 1.87 Å (4 O), Zn at 1.93 Å (4 O)", "Bader_charge_e": -1.3, "electron's_potential_energy_over_the_mean_at_O_eV": -0.17}, "trapped_electrons": {"of_the_highest_filled_level": "Ga with 3 O has 12% (and gains 0.59 e), Ga with 3 O has 11% (and gains 0.47 e), Zn with 3 O has 10% (and gains 0.27 e)", "closest_of_those_metals": "Ga–Ga at 2.87 Å, against 3.24 in the perfect film"}}, "search": "11 relaxations at neighbouring places, 18 NEBs and 22 saddles", "ionising": "It can give electrons to the conduction band. In r²SCAN the lowest such way found has its top 1.84 eV over the start. That is only an upper bound, and has no rate, since the band lies well over its true edge at this k-point.", "hops": [{"hop": "the vacancy moves", "saddles_on_the_way": 1, "film's_change": {"furthest_move": "O by 2.57 Å", "move_over_0.5_Å": "15 O, 5 Ga, 3 Zn and 3 In", "bonds_broken": "2 In–O, 3 Ga–O and 5 Zn–O", "bonds_made": "1 In–O, 4 Ga–O and 4 Zn–O"}, "saddle": {"its_unstable_mode_moves_most": "O", "moving_O's_metals": "Ga at 1.80 Å (4 O), Ga at 1.87 Å (4 O)", "atoms_within_3.5_Å_of_the_moving_O_xyz": "O 0.00 0.00 0.00; Ga 0.87 1.44 0.63; Ga 0.26 -1.85 0.01; O -0.87 -2.11 -1.44; O 1.86 -1.80 -1.00; In -0.65 0.68 -2.63; O 2.41 1.36 -0.41; O -0.57 2.72 0.74; O -3.00 0.25 0.97; Ga -2.34 -1.21 1.91; O -1.82 2.12 -1.78; In 2.72 -0.04 -1.93; Zn -2.36 2.01 1.35; O 1.01 -0.44 -3.28", "imaginary_wavenumber_cm⁻¹": 75}, "end": {"trapped_electrons": {"of_the_highest_filled_level": "Ga with 3 O has 25% (and gains 0.78 e), Zn with 3 O has 18% (and gains 0.36 e)", "closest_of_those_metals": "Ga–Zn at 2.55 Å, against 3.24 in the perfect film"}, "metals_about_the_emptied_site": "In2Ga"}, "end_over_the_start_eV": {"r²SCAN": -0.38, "HSE06": -0.39, "DD-PBE0": -0.34, "HISS": -0.24}, "barrier_eV": {"r²SCAN": 0.93, "HSE06": 1.08, "DD-PBE0": 1.19, "HISS": 1.45, "HSE06, relaxed": 1.09}, "barrier's_range_across_methods": {"eV": 0.51, "percent_of_their_mean": 45}, "zero-point_change_eV": -0.1, "rates": {"100 °C": {"prefactor_THz": 570.0, "log10_of_the_rate_per_second": {"r²SCAN": 2.2, "HSE06": 0.2, "DD-PBE0": -1.3, "HISS": -4.8, "HSE06, relaxed": 0.1}, "range_in_decades": 6.9}, "250 °C": {"prefactor_THz": 370.0, "log10_of_the_rate_per_second": {"r²SCAN": 5.6, "HSE06": 4.2, "DD-PBE0": 3.1, "HISS": 0.6, "HSE06, relaxed": 4.1}, "range_in_decades": 5.0}, "400 °C": {"prefactor_THz": 310.0, "log10_of_the_rate_per_second": {"r²SCAN": 7.5, "HSE06": 6.4, "DD-PBE0": 5.6, "HISS": 3.7, "HSE06, relaxed": 6.4}, "range_in_decades": 3.8}}, "notes": ["At the end, relaxing in HSE06 led to another structure, with a move of 0.7 Å, so that has no value."]}]}], "note_on_the_runs": "A run of rough relaxations has up to four, with the time of all and the steps of the longest.", "run_times": ["rough r²SCAN relaxations of a search, in our DFT code, 9 runs (167 atoms): 226 to 570 s each on 8 vCPUs (AMD EPYC).", "rough r²SCAN bands, with their saddles and descents, in our DFT code, 82 runs (167 atoms): 207 to 1,643 s each on 8 vCPUs (AMD EPYC, Intel Xeon).", "r²SCAN saddle search and single point, in our DFT code, 5 runs (167 atoms): 250 to 419 s each on 8 vCPUs (AMD EPYC).", "single points in HSE06, DD-PBE0, HISS, with the search for lower states, in our DFT code, 8 runs (167 atoms): 36 to 55 s each on one H200.", "HSE06 saddle search and single point, in our DFT code, 4 runs (167 atoms): 29 to 34 s each on one H200.", "r²SCAN relaxation and single point, in our DFT code, 4 runs (167 atoms): 214 to 264 s each on 8 vCPUs (AMD EPYC).", "HSE06 relaxation and single point, in our DFT code, 4 runs (167 atoms): 25 to 31 s each on one H200.", "the whole cell's rough r²SCAN force constants, by finite differences, in our DFT code, 6 runs (167 atoms): 152 to 209 s each on one H200.", "the whole cell's rough r²SCAN force constants, by finite differences, in our DFT code (167 atoms): 180 s on one H100.", "single points in r²SCAN, HSE06, DD-PBE0, HISS, with the search for lower states, in our DFT code, 2 runs (167 atoms): 40 to 44 s each on one H100."]}